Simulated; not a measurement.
{"step": "SiH2I* → SiH2* + I*", "face": "Cu(111)", "method": "r²SCAN+rVV10 single points in two plane-wave PAW programs, our DFT code and VASP 6.6.1 (at 600 eV, mostly on its GW or hard potentials, with real-space projectors and from a rough start in RPBE), on a saddle and the minima on its two sides, as rev-vdW-DF2 made them from a learned potential's path. They share the slab of 64 atoms, the k-mesh and the smearing. Both values are without spin, so that they can be compared. rev-vdW-DF2 found no moment at the saddle, though r²SCAN may have a lower, magnetic state. The minima needn't be the lowest states of the reactants and products, and a star marks what is adsorbed. This tests the programs, and says nothing of the functional's own error.", "bonded": {"before": "Si to 3 Cu; I to 3 Cu", "top": "Si to 3 Cu; I to 3 Cu", "after": "Si to 3 Cu; I to 3 Cu"}, "top_above_the_minimum_before_it_eV": {"our DFT code": -0.031, "VASP": -0.032, "difference": "0.001 eV, of values near zero"}, "top_above_the_minimum_after_it_eV": {"our DFT code": 0.199, "VASP": 0.2, "difference": "0.001 eV, 0.5% of their mean size"}, "run_times": ["r²SCAN+rVV10 single point on a slab in our DFT code, with a search for lower electronic states, 3 runs (68 atoms): 227 to 334 s each on 16 vCPUs (AMD EPYC, Intel Xeon)."]}